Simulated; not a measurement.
{"series": "Ideal strengths of WC-type WC", "what_changes": "the load", "about": "These values are gathered from the members' own records, and the series may have further members that aren't given here. A pair of members is compared in the methods that have both. The methods disagree on it if two put it in opposite orders, each by more than any stated margin, and it's otherwise too close to tell if one is within that margin. Signs are counted likewise. A percentage is null where the mean size is within the margin. Agreement between methods doesn't show that they're right.", "quantities": [{"quantity": "the peak stress, in GPa", "methods_and_checks": [{"for": ["tension along [0 0 0 1]", "tension along [1 0 -1 0]", "tension along [1 0 -1 1]", "tension along [2 -1 -1 0]", "tension along [2 -1 -1 3]"], "about": "The ideal strength is the first peak of the true stress against the engineering strain, along a path that keeps the cell's periodicity and the symmetry that the load leaves. It is an upper bound for a crystal with no defects, and real ones usually fail far below it. Each functional followed its own path in VASP 6.6.1 (a patched build). On the cases calculated so far, the main method missed its check against published measurements, most of them taken from abstracts or at second hand: the limit in tension should be at least the strength of the best whiskers, nanowires and sheets, and was 2.4 times that at the median of 31 axes. But it was over 10% below in 5, mostly fcc metals along [1 1 0], whose measurements are themselves doubtful. Over all, the order was right in 84% of the pairs whose measurements differ by over 30%."}, {"for": ["compression along [0 0 0 1]", "compression along [1 0 -1 0]", "compression along [2 -1 -1 0]", "uniaxial strain normal to (0 0 0 1)", "uniaxial strain normal to (1 0 -1 0)", "uniaxial strain normal to (1 1 -2 0)", "biaxial tension in (0 0 0 1)", "biaxial tension in (1 0 -1 0)", "biaxial tension in (1 1 -2 0)", "hydrostatic tension"], "about": "The ideal strength is the first peak of the true stress against the engineering strain, along a path that keeps the cell's periodicity and the symmetry that the load leaves. It is an upper bound for a crystal with no defects, and real ones usually fail far below it. Each functional followed its own path in VASP 6.6.1 (a patched build). Values of this sort haven't been checked against measurements."}, {"for": ["shear on (0 0 0 1) along [1 -1 0 0]", "shear on (0 0 0 1) along [2 -1 -1 0]", "shear on (1 0 -1 0) along [-1 2 -1 0]", "shear on (1 0 -1 0) along [0 0 0 1]", "shear on (1 0 -1 1) along [-1 2 -1 0]", "shear on (1 1 -2 0) along [0 0 0 1]", "shear on (1 1 -2 2) along [-1 -1 2 3]", "shear on (1 1 -2 2) along [1 1 -2 -3]"], "about": "The ideal strength is the first peak of the true stress against the engineering strain, along a path that keeps the cell's periodicity and the symmetry that the load leaves. It is an upper bound for a crystal with no defects, and real ones usually fail far below it. Each functional followed its own path in VASP 6.6.1 (a patched build). On the cases calculated so far, the main method missed its check against published measurements, most of them taken from abstracts or at second hand: a crystal's lowest limit in shear differed from the stress at an indenter's first pop-in by 38% (1.9 GPa) at the median of 22 crystals, and was the higher in 12, and the order was right in 83% of the pairs whose measurements differ by over 30%."}], "members": [{"member": "tension along [0 0 0 1]", "note": "In r²SCAN the path becomes unstable at about 12.5% strain and 83.8 GPa, which is 75% of its highest stress, by a soft phonon at Γ. Beyond that the crystal would leave this path. It may fail there, or turn into a less symmetric form that carries more, which wasn't followed.", "r2SCAN": 111.9, "PBEsol": 109.5, "RPBE": 100.9}, {"member": "tension along [1 0 -1 0]", "r2SCAN": 78.3, "PBEsol": 79.3, "RPBE": 70.7}, {"member": "tension along [1 0 -1 1]", "r2SCAN": 48.4, "PBEsol": 49.6, "RPBE": 43.8}, {"member": "tension along [2 -1 -1 0]", "r2SCAN": 68.8, "PBEsol": 66.3, "RPBE": 62.1}, {"member": "tension along [2 -1 -1 3]", "note": "In r²SCAN the path becomes unstable at very roughly 13.2% strain and 57.3 GPa, which is 95% of its highest stress, by a long elastic wave that runs along about (1, 0, 0) in x, y and z and moves the atoms along (0, -0.3, -1). The tests place it only between 56.5 and 59.7 GPa. Beyond that the crystal would leave this path. It may fail there, or turn into a less symmetric form that carries more, which wasn't followed.", "r2SCAN": 60.3, "PBEsol": 61.6, "RPBE": 54.8}, {"member": "compression along [0 0 0 1]", "r2SCAN": 237.3, "PBEsol": 233.2, "RPBE": 219.7}, {"member": "compression along [1 0 -1 0]", "note": "In r²SCAN the path becomes unstable at about 15.8% strain and 109.1 GPa, which is 100% of its highest stress, by a long elastic wave that runs along about (-0.7, 0, 0.7) in x, y and z and moves the atoms along (0.8, 0, 0.6). Beyond that the crystal would leave this path. It may fail there, or turn into a less symmetric form that carries more, which wasn't followed.", "r2SCAN": 109.5, "PBEsol": 103.9, "RPBE": 100.2}, {"member": "compression along [2 -1 -1 0]", "note": "In r²SCAN the path becomes unstable at about 20.9% strain and 218.6 GPa, which is 66% of its highest stress, by a soft phonon at q = (0.5, -0.25, 0.5). Beyond that the crystal would leave this path. It may fail there, or turn into a less symmetric form that carries more, which wasn't followed. In r²SCAN there is no peak. The stress hadn't clearly fallen at a strain of 30.0%, where the path was ended. Its highest was 329.7 GPa. In PBEsol there is no peak. The stress hadn't clearly fallen at a strain of 30.0%, where the path was ended. Its highest was 332.1 GPa. In RPBE there is no peak. The stress hadn't clearly fallen at a strain of 30.0%, where the path was ended. Its highest was 311.8 GPa. In r²SCAN the structure changes abruptly, or the stress dips, just past 20.0% strain and 219.2 GPa, so its highest stress may be another form's. In PBEsol the structure changes abruptly, or the stress dips, just past 21.0% strain and 215.8 GPa, so its highest stress may be another form's. In RPBE the structure changes abruptly, or the stress dips, just past 20.0% strain and 205.4 GPa, so its highest stress may be another form's."}, {"member": "shear on (0 0 0 1) along [1 -1 0 0]", "r2SCAN": 36.5, "PBEsol": 36.9, "RPBE": 33.0}, {"member": "shear on (0 0 0 1) along [2 -1 -1 0]", "note": "In r²SCAN the path becomes unstable at about 16.9% strain and 42.0 GPa, which is 91% of its highest stress, by a long elastic wave that runs along about (0, -1, 0) in x, y and z and moves the atoms along (-0.7, 0, -0.7). Beyond that the crystal would leave this path. It may fail there, or turn into a less symmetric form that carries more, which wasn't followed.", "r2SCAN": 46.2, "PBEsol": 46.1, "RPBE": 41.5}, {"member": "shear on (1 0 -1 0) along [-1 2 -1 0]", "r2SCAN": 44.7, "PBEsol": 42.6, "RPBE": 40.5}, {"member": "shear on (1 0 -1 0) along [0 0 0 1]", "r2SCAN": 34.3, "PBEsol": 34.9, "RPBE": 31.1}, {"member": "shear on (1 0 -1 1) along [-1 2 -1 0]", "r2SCAN": 37.9, "PBEsol": 38.7, "RPBE": 34.5}, {"member": "shear on (1 1 -2 0) along [0 0 0 1]", "r2SCAN": 42.4, "PBEsol": 42.6, "RPBE": 38.2}, {"member": "shear on (1 1 -2 2) along [-1 -1 2 3]", "r2SCAN": 78.0, "PBEsol": 76.7, "RPBE": 71.5}, {"member": "shear on (1 1 -2 2) along [1 1 -2 -3]", "r2SCAN": 58.8, "PBEsol": 58.0, "RPBE": 53.5}, {"member": "uniaxial strain normal to (0 0 0 1)", "note": "In r²SCAN the path becomes unstable at about 12.4% strain and 84.0 GPa, which is 75% of its highest stress, by a soft phonon at Γ. Beyond that the crystal would leave this path. It may fail there, or turn into a less symmetric form that carries more, which wasn't followed.", "r2SCAN": 112.0, "PBEsol": 110.0, "RPBE": 100.7}, {"member": "uniaxial strain normal to (1 0 -1 0)", "r2SCAN": 75.8, "PBEsol": 76.7, "RPBE": 68.5}, {"member": "uniaxial strain normal to (1 1 -2 0)", "r2SCAN": 78.3, "PBEsol": 78.9, "RPBE": 70.9}, {"member": "biaxial tension in (0 0 0 1)", "note": "In r²SCAN the path becomes unstable at about 14.1% strain and 68.6 GPa, which is 95% of its highest stress, by a soft phonon at q = (0, 0, 0.5). Beyond that the crystal would leave this path. It may fail there, or turn into a less symmetric form that carries more, which wasn't followed.", "r2SCAN": 72.6, "PBEsol": 72.3, "RPBE": 65.7}, {"member": "biaxial tension in (1 0 -1 0)", "note": "In r²SCAN the path becomes unstable at very roughly 10.4% strain and 61.7 GPa, which is 89% of its highest stress, by a long elastic wave that runs along about (0, 0, 1) in x, y and z and moves the atoms along (0, 1, 0). The tests place it only between 60.8 and 65.9 GPa. Beyond that the crystal would leave this path. It may fail there, or turn into a less symmetric form that carries more, which wasn't followed.", "r2SCAN": 69.5, "PBEsol": 70.6, "RPBE": 63.2}, {"member": "biaxial tension in (1 1 -2 0)", "note": "In r²SCAN the path becomes unstable at very roughly 10.2% strain and 62.8 GPa, which is 91% of its highest stress, by a long elastic wave that runs along about (0, -1, 0) in x, y and z and moves the atoms along (-1, 0, 0). The tests place it only between 62.3 and 66.9 GPa. Beyond that the crystal would leave this path. It may fail there, or turn into a less symmetric form that carries more, which wasn't followed.", "r2SCAN": 69.0, "PBEsol": 69.8, "RPBE": 62.3}, {"member": "hydrostatic tension", "note": "In r²SCAN the path becomes unstable at about 10.8% strain and 63.1 GPa, which is 94% of its highest stress, by a soft phonon at Γ. Beyond that the crystal would leave this path. It may fail there, or turn into a less symmetric form that carries more, which wasn't followed.", "r2SCAN": 66.8, "PBEsol": 67.2, "RPBE": 60.3}], "agreement": {"margin": 0.2, "all methods": {"on_each_member's_sign": {"agree": 22, "disagree": 0}, "on_each_pair's_order": {"agree": 223, "disagree": 3, "too_close_to_tell": 5}}, "PBEsol against r2SCAN": {"on_each_member's_sign": {"agree": 22, "disagree": 0}, "on_each_pair's_order": {"agree": 225, "disagree": 1, "too_close_to_tell": 5}, "mean_difference": -0.541, "mean_absolute_difference_as_percent_of_the_mean_size": 1.9, "mean_absolute_difference_in_changes_between_members_as_percent_of_their_mean_size": 5.0}, "RPBE against r2SCAN": {"on_each_member's_sign": {"agree": 22, "disagree": 0}, "on_each_pair's_order": {"agree": 226, "disagree": 2, "too_close_to_tell": 3}, "mean_difference": -6.8, "mean_absolute_difference_as_percent_of_the_mean_size": 9.1, "mean_absolute_difference_in_changes_between_members_as_percent_of_their_mean_size": 8.4}}}, {"quantity": "the strain at the peak, in per cent", "methods_and_checks": [{"for": ["tension along [0 0 0 1]", "tension along [1 0 -1 0]", "tension along [1 0 -1 1]", "tension along [2 -1 -1 0]", "tension along [2 -1 -1 3]"], "about": "The ideal strength is the first peak of the true stress against the engineering strain, along a path that keeps the cell's periodicity and the symmetry that the load leaves. It is an upper bound for a crystal with no defects, and real ones usually fail far below it. Each functional followed its own path in VASP 6.6.1 (a patched build). On the cases calculated so far, the main method missed its check against published measurements, most of them taken from abstracts or at second hand: the limit in tension should be at least the strength of the best whiskers, nanowires and sheets, and was 2.4 times that at the median of 31 axes. But it was over 10% below in 5, mostly fcc metals along [1 1 0], whose measurements are themselves doubtful. Over all, the order was right in 84% of the pairs whose measurements differ by over 30%."}, {"for": ["compression along [0 0 0 1]", "compression along [1 0 -1 0]", "compression along [2 -1 -1 0]", "uniaxial strain normal to (0 0 0 1)", "uniaxial strain normal to (1 0 -1 0)", "uniaxial strain normal to (1 1 -2 0)", "biaxial tension in (0 0 0 1)", "biaxial tension in (1 0 -1 0)", "biaxial tension in (1 1 -2 0)", "hydrostatic tension"], "about": "The ideal strength is the first peak of the true stress against the engineering strain, along a path that keeps the cell's periodicity and the symmetry that the load leaves. It is an upper bound for a crystal with no defects, and real ones usually fail far below it. Each functional followed its own path in VASP 6.6.1 (a patched build). Values of this sort haven't been checked against measurements."}, {"for": ["shear on (0 0 0 1) along [1 -1 0 0]", "shear on (0 0 0 1) along [2 -1 -1 0]", "shear on (1 0 -1 0) along [-1 2 -1 0]", "shear on (1 0 -1 0) along [0 0 0 1]", "shear on (1 0 -1 1) along [-1 2 -1 0]", "shear on (1 1 -2 0) along [0 0 0 1]", "shear on (1 1 -2 2) along [-1 -1 2 3]", "shear on (1 1 -2 2) along [1 1 -2 -3]"], "about": "The ideal strength is the first peak of the true stress against the engineering strain, along a path that keeps the cell's periodicity and the symmetry that the load leaves. It is an upper bound for a crystal with no defects, and real ones usually fail far below it. Each functional followed its own path in VASP 6.6.1 (a patched build). On the cases calculated so far, the main method missed its check against published measurements, most of them taken from abstracts or at second hand: a crystal's lowest limit in shear differed from the stress at an indenter's first pop-in by 38% (1.9 GPa) at the median of 22 crystals, and was the higher in 12, and the order was right in 83% of the pairs whose measurements differ by over 30%."}], "members": [{"member": "tension along [0 0 0 1]", "note": "In r²SCAN the path becomes unstable at about 12.5% strain and 83.8 GPa, which is 75% of its highest stress, by a soft phonon at Γ. Beyond that the crystal would leave this path. It may fail there, or turn into a less symmetric form that carries more, which wasn't followed.", "r2SCAN": 27.5, "PBEsol": 30.0, "RPBE": 27.5}, {"member": "tension along [1 0 -1 0]", "r2SCAN": 22.5, "PBEsol": 22.5, "RPBE": 22.5}, {"member": "tension along [1 0 -1 1]", "r2SCAN": 12.5, "PBEsol": 12.5, "RPBE": 12.5}, {"member": "tension along [2 -1 -1 0]", "r2SCAN": 25.0, "PBEsol": 22.5, "RPBE": 25.0}, {"member": "tension along [2 -1 -1 3]", "note": "In r²SCAN the path becomes unstable at very roughly 13.2% strain and 57.3 GPa, which is 95% of its highest stress, by a long elastic wave that runs along about (1, 0, 0) in x, y and z and moves the atoms along (0, -0.3, -1). The tests place it only between 56.5 and 59.7 GPa. Beyond that the crystal would leave this path. It may fail there, or turn into a less symmetric form that carries more, which wasn't followed.", "r2SCAN": 17.5, "PBEsol": 17.5, "RPBE": 17.5}, {"member": "compression along [0 0 0 1]", "r2SCAN": 18.0, "PBEsol": 18.0, "RPBE": 18.0}, {"member": "compression along [1 0 -1 0]", "note": "In r²SCAN the path becomes unstable at about 15.8% strain and 109.1 GPa, which is 100% of its highest stress, by a long elastic wave that runs along about (-0.7, 0, 0.7) in x, y and z and moves the atoms along (0.8, 0, 0.6). Beyond that the crystal would leave this path. It may fail there, or turn into a less symmetric form that carries more, which wasn't followed.", "r2SCAN": 16.0, "PBEsol": 15.3, "RPBE": 15.6}, {"member": "compression along [2 -1 -1 0]", "note": "In r²SCAN the path becomes unstable at about 20.9% strain and 218.6 GPa, which is 66% of its highest stress, by a soft phonon at q = (0.5, -0.25, 0.5). Beyond that the crystal would leave this path. It may fail there, or turn into a less symmetric form that carries more, which wasn't followed. In r²SCAN there is no peak. The stress hadn't clearly fallen at a strain of 30.0%, where the path was ended. Its highest was 329.7 GPa. In PBEsol there is no peak. The stress hadn't clearly fallen at a strain of 30.0%, where the path was ended. Its highest was 332.1 GPa. In RPBE there is no peak. The stress hadn't clearly fallen at a strain of 30.0%, where the path was ended. Its highest was 311.8 GPa. In r²SCAN the structure changes abruptly, or the stress dips, just past 20.0% strain and 219.2 GPa, so its highest stress may be another form's. In PBEsol the structure changes abruptly, or the stress dips, just past 21.0% strain and 215.8 GPa, so its highest stress may be another form's. In RPBE the structure changes abruptly, or the stress dips, just past 20.0% strain and 205.4 GPa, so its highest stress may be another form's."}, {"member": "shear on (0 0 0 1) along [1 -1 0 0]", "r2SCAN": 15.6, "PBEsol": 15.7, "RPBE": 15.4}, {"member": "shear on (0 0 0 1) along [2 -1 -1 0]", "note": "In r²SCAN the path becomes unstable at about 16.9% strain and 42.0 GPa, which is 91% of its highest stress, by a long elastic wave that runs along about (0, -1, 0) in x, y and z and moves the atoms along (-0.7, 0, -0.7). Beyond that the crystal would leave this path. It may fail there, or turn into a less symmetric form that carries more, which wasn't followed.", "r2SCAN": 24.5, "PBEsol": 23.0, "RPBE": 22.9}, {"member": "shear on (1 0 -1 0) along [-1 2 -1 0]", "r2SCAN": 28.0, "PBEsol": 28.0, "RPBE": 28.0}, {"member": "shear on (1 0 -1 0) along [0 0 0 1]", "r2SCAN": 15.1, "PBEsol": 15.2, "RPBE": 14.9}, {"member": "shear on (1 0 -1 1) along [-1 2 -1 0]", "r2SCAN": 19.7, "PBEsol": 21.0, "RPBE": 19.5}, {"member": "shear on (1 1 -2 0) along [0 0 0 1]", "r2SCAN": 21.0, "PBEsol": 21.0, "RPBE": 21.0}, {"member": "shear on (1 1 -2 2) along [-1 -1 2 3]", "r2SCAN": 28.0, "PBEsol": 28.0, "RPBE": 28.0}, {"member": "shear on (1 1 -2 2) along [1 1 -2 -3]", "r2SCAN": 28.0, "PBEsol": 28.0, "RPBE": 28.0}, {"member": "uniaxial strain normal to (0 0 0 1)", "note": "In r²SCAN the path becomes unstable at about 12.4% strain and 84.0 GPa, which is 75% of its highest stress, by a soft phonon at Γ. Beyond that the crystal would leave this path. It may fail there, or turn into a less symmetric form that carries more, which wasn't followed.", "r2SCAN": 27.0, "PBEsol": 27.0, "RPBE": 27.0}, {"member": "uniaxial strain normal to (1 0 -1 0)", "r2SCAN": 21.0, "PBEsol": 21.0, "RPBE": 21.0}, {"member": "uniaxial strain normal to (1 1 -2 0)", "r2SCAN": 27.0, "PBEsol": 27.0, "RPBE": 27.0}, {"member": "biaxial tension in (0 0 0 1)", "note": "In r²SCAN the path becomes unstable at about 14.1% strain and 68.6 GPa, which is 95% of its highest stress, by a soft phonon at q = (0, 0, 0.5). Beyond that the crystal would leave this path. It may fail there, or turn into a less symmetric form that carries more, which wasn't followed.", "r2SCAN": 18.0, "PBEsol": 18.0, "RPBE": 18.0}, {"member": "biaxial tension in (1 0 -1 0)", "note": "In r²SCAN the path becomes unstable at very roughly 10.4% strain and 61.7 GPa, which is 89% of its highest stress, by a long elastic wave that runs along about (0, 0, 1) in x, y and z and moves the atoms along (0, 1, 0). The tests place it only between 60.8 and 65.9 GPa. Beyond that the crystal would leave this path. It may fail there, or turn into a less symmetric form that carries more, which wasn't followed.", "r2SCAN": 16.0, "PBEsol": 16.0, "RPBE": 16.0}, {"member": "biaxial tension in (1 1 -2 0)", "note": "In r²SCAN the path becomes unstable at very roughly 10.2% strain and 62.8 GPa, which is 91% of its highest stress, by a long elastic wave that runs along about (0, -1, 0) in x, y and z and moves the atoms along (-1, 0, 0). The tests place it only between 62.3 and 66.9 GPa. Beyond that the crystal would leave this path. It may fail there, or turn into a less symmetric form that carries more, which wasn't followed.", "r2SCAN": 14.0, "PBEsol": 14.0, "RPBE": 14.0}, {"member": "hydrostatic tension", "note": "In r²SCAN the path becomes unstable at about 10.8% strain and 63.1 GPa, which is 94% of its highest stress, by a soft phonon at Γ. Beyond that the crystal would leave this path. It may fail there, or turn into a less symmetric form that carries more, which wasn't followed.", "r2SCAN": 16.0, "PBEsol": 16.0, "RPBE": 16.0}], "agreement": {"margin": 2.0, "all methods": {"on_each_member's_sign": {"agree": 22, "disagree": 0}, "on_each_pair's_order": {"agree": 167, "disagree": 0, "too_close_to_tell": 64}}, "PBEsol against r2SCAN": {"on_each_member's_sign": {"agree": 22, "disagree": 0}, "on_each_pair's_order": {"agree": 168, "disagree": 0, "too_close_to_tell": 63}, "mean_difference": -0.0318, "mean_absolute_difference_as_percent_of_the_mean_size": 1.9, "mean_absolute_difference_in_changes_between_members_as_percent_of_their_mean_size": 12.2}, "RPBE against r2SCAN": {"on_each_member's_sign": {"agree": 22, "disagree": 0}, "on_each_pair's_order": {"agree": 173, "disagree": 0, "too_close_to_tell": 58}, "mean_difference": -0.118, "mean_absolute_difference_as_percent_of_the_mean_size": 0.6, "mean_absolute_difference_in_changes_between_members_as_percent_of_their_mean_size": 3.5}}}]}